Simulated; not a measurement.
{"formula": "Sc5Sn3S", "space_group": "P6_3/mcm", "property": "orbital make-up of the electronic states", "method": {"name": "r²SCAN, with Löwdin's projections of the states", "program": "our DFT code", "known_error": "In our tests on 61 crystals, our DFT code and VASP agreed within 0.05 eV on a centre and 1 point on a share nine times in ten, but another choice of orbitals often changes a share by 10 to 60% of itself, and typically moves a centre by 0.1 eV, or by 0.3 for an early metal's d and 0.7 for a metal's p."}, "notes": ["Our DFT code projects the states on free atoms' orbitals, made orthogonal by Löwdin's method, and our own script averages over energy, so counts and shares are approximate.", "A shell's centre is the mean energy of the middle 80% of its filled states, over all its element's atoms, and its marks are the means around their 10% and 90% points. Its count includes its share of the bonds, so a formally empty shell has one too.", "Energies are from the Fermi level, and states are counted down to −17 eV. A shell may have gaps between its marks, so its centre is a mean and needn't be a level. Weight in a distant band can pull a mark far out, and the centre too.", "Densities of states are of both spins, and are converged to about 5%, except beside narrow peaks and in dips. Those at the Fermi level are averaged over about 0.1 eV, so beside a steep edge they take in its tail.", "The rest of the states lies in shells that aren't named, such as most elements' outer s, or in no orbital, as between the atoms. Most metals' empty p shells aren't projected on, so their neighbours' counts and shares take in part of that weight.", "The d shell of Sc is wide enough to take in part of the neighbours' states, so its weight in the filled states and at the Fermi level can be too high.", "These states are calculated without spin–orbit coupling, which would split Sn 5p."], "structure": {"cell": {"a": 8.505, "c": 6.243}, "sites": [["Sc", "4d", "1/3", "2/3", 0], ["Sc", "6g", 0.2428, 0, 0.25], ["Sn", "6g", 0.6, 0, 0.25], ["S", "2b", 0, 0, 0]], "relaxed_in": "r²SCAN", "starting_structure": "a guess, made by putting other elements into another crystal's structure, and relaxing or resizing it with learned potentials"}, "values": {"filled_shells": {"Sc 3d": {"electrons_per_atom": 1.9, "centre_eV": -2.06, "lower_mark_eV": -6.3, "upper_mark_eV": -0.3}, "Sn 5s": {"electrons_per_atom": 1.4, "centre_eV": -7.71, "lower_mark_eV": -8.8, "upper_mark_eV": -5.1}, "Sn 5p": {"electrons_per_atom": 3.3, "centre_eV": -2.39, "lower_mark_eV": -4.6, "upper_mark_eV": -1.0}, "S 3p": {"electrons_per_atom": 4.7, "centre_eV": -5.11, "lower_mark_eV": -6.6, "upper_mark_eV": -2.9}}, "states_at_the_fermi_level_per_eV_per_atom": 0.55, "mean_states_per_eV_per_atom_in_ranges_from_the_fermi_level": {"−1.5 to 0 eV": 0.5, "−0.3 to 0 eV": 0.39, "0 to 0.3 eV": 0.71, "0 to 1.5 eV": 0.74}, "shares_at_the_fermi_level_percent": {"Sc 3d": 88, "Sn 5p": 3, "S 3p": 1, "the rest": 8}, "states_at_the_fermi_level_per_eV_per_atom_of_its_element": {"Sc 3d": 0.86, "Sn 5s": 0.005, "Sn 5p": 0.055, "S 3p": 0.038}}, "ground_state": {"method": "r²SCAN", "program": "our DFT code", "energy_above_hull_meV_per_atom": 0, "magnetic_order": "none"}, "notes_on_the_results": {"notes": ["Within 1.5 eV of the Fermi level the density of states, per eV and atom and averaged over about 0.1 eV, is highest (0.91) at +1.00 eV. Within 1.5 eV of the Fermi level it is lowest (0.26) at −0.35 eV."]}, "run_times": {"this_property": ["Our DFT code, r²SCAN single point with density of states (18 atoms, 150 k-points, 891-point k-mesh for the density of states): 35 s on 16 vCPUs (Intel Xeon)."]}}